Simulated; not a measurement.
{"property": "nucleation of a metal on a surface: a small cluster, flat against heaped", "metal": "W", "atoms": 3, "substrate": "β-Si₃N₄(10-10) with 4.5 NH₂ and 4.5 NH per nm²", "series": ["W clusters on β-Si₃N₄(10-10) with 4.5 NH₂ and 4.5 NH per nm², by the number of atoms", "Clusters of 3 atoms on β-Si₃N₄(10-10) with 4.5 NH₂ and 4.5 NH per nm², by the metal", "Clusters of 3 W atoms, by the substrate"], "slab": "The slab was cut from the bulk crystal, with six planes of Si. Its lowest layers are held at the bulk's places, and their cut bonds are capped with H. Its top was annealed with the learned potential PET-MAD-S 1.6, and r²SCAN+rVV10 then chose among several forms. Its cell has 120 atoms.", "method": "Plane-wave PAW DFT, with a dipole correction, a 2×2 k-mesh and 0.03 eV of Gaussian smearing, from which the energies are extrapolated to none. r²SCAN+rVV10 (cutoff 510 eV) chose the structures. PBEsol (510 eV) and rev-vdW-DF2 (510 eV) relaxed those again wherever they give a value, with no wider search. All are on r²SCAN+rVV10's lattice. In the DFT code each final energy had a search for lower electronic states with collinear spins, which doesn't try every magnetic order. There is no spin–orbit, zero-point or thermal term, and no vibrations were calculated. The free atom is in each method's lowest state, which needn't be the real atom's.", "search": "The learned potentials PET-MAD-S v1.6.0 and PET-OMat-S v1.0.0 (with D3) and a third one relaxed 390 random, grown and altered starts, and any that split or came within 4.3 Å of its periodic image was dropped. r²SCAN+rVV10 at 450 eV on a 1×1 k-mesh shifted off Γ began to relax 19 of their low structures, and went on with 9, of which 4 had the full settings. A potential also chose some of the relaxations' steps, but every structure here ends on DFT's own forces (at most 0.06 eV/Å, or 0.08 in the other relaxed methods).", "definitions": "A cluster is heaped if an atom sits on top of others, or stands over 1.2 Å above one and clearly further from the slab, so an upright one counts. Any other is called flat, and can be tilted, puckered or even three-dimensional. Either may be a saddle. One under which a bond of the slab has parted counts apart, as reacted. Reactions, alloying and defects weren't searched for. But for their difference, the energies are of the lower of flat and heaped, and a positive binding is a gain.", "known_errors": "This method missed our own marks against measurements. In r²SCAN+rVV10, dimers' binding on metals had a median error of 47% (0.09 eV; always guessing the measured median gives 34%), too strong in 6 of 14, with the right sign in 10 of 11 changes over 0.1 eV. Lone atoms' binding, nearly all on metals, had a median error of 26% (0.53 eV; always guessing the measured median gives 15%), too strong in 21 of 26, with the right sign in 48 of 62 changes over 0.1 eV. Whether the flat cluster of six is the lower gave the observed wetting in 50 of 59 pairs, and wrongly said 'wets' in 9 and 'does not wet' in 0, while guessing that metals alone are wetted gets 50. No nitride, silica or passivated face was among these. A search of twice the effort from another seed, on 25 random pairs of this sort, ended over 0.1 eV lower for 8 of 129 structures and as much higher for 1 (by at most 1.2 eV, or 11% of that one's binding against free atoms). It found 6 forms that the first hadn't, and missed 3. With a denser mesh (and a metal one layer thicker) or a wider sheet, the binding per atom of 12 clusters of four against free atoms moved by at most 0.09 eV (2%). Heaped less flat moved by at most 0.11 eV (10% of its mean size), but for one case whose new search missed the lowest heap, by 2.0 eV.", "doubts": ["Some of these results are doubtful; see the notes after them."], "note": "Its flat form's atoms differ in height by 1.2 Å, so that form isn't a level layer.", "energies_eV": {"heaped less flat, for the whole cluster (positive if flat is lower)": {"r²SCAN+rVV10": -0.58, "PBEsol": -0.72, "rev-vdW-DF2": -0.67}, "binding per atom, against lone adatoms": {"r²SCAN+rVV10": 2.79, "PBEsol": 3.67, "rev-vdW-DF2": 3.35}, "binding of the last atom, against a lone adatom": {"r²SCAN+rVV10": 4.41, "PBEsol": 5.37, "rev-vdW-DF2": 4.98}, "energy per atom over the bulk metal": {"r²SCAN+rVV10": 4.51, "PBEsol": 4.4, "rev-vdW-DF2": 4.16}, "binding per atom, against free atoms": {"r²SCAN+rVV10": 3.84, "PBEsol": 4.74, "rev-vdW-DF2": 4.57}}, "agreement_on_the_sign": {"heaped less flat, for the whole cluster (positive if flat is lower)": "all 3 methods agree", "binding per atom, against lone adatoms": "all 3 methods agree"}, "reacted_over_the_lowest_intact_in_r²SCAN+rVV10_eV": -0.44, "structures_in_r²SCAN+rVV10": {"surface_cell_ang": [[11.56, 0.0], [-1.57, 11.45]], "flat": {"shape": "planar", "raised_atoms": 0, "distances_between_neighbours_ang": [2.31, 2.33, 2.35], "each_atom's_nearest_in_the_slab_ang": ["N 2.25, H 2.32", "N 2.65, H 2.77, H 2.78, H 2.93", "N 2.52, H 2.77, H 2.83, H 2.86"], "heights_over_the_clean_slab's_highest_atom_but_H_ang": [-0.27, 0.75, 0.96], "largest_move_of_a_slab_atom_but_H_ang": 0.54, "bader_charge_e": 0.16, "atoms'_Hirshfeld_moments_muB": [0.8, -0.3, 1.1], "moment_of_the_cell_muB": 2.0, "highest_filled_and_lowest_empty_level_on_the_mesh_from_the_vacuum_eV": [-3.02, -2.31], "binding_within_the_cluster_lifted_off_and_frozen_eV": 8.01, "binding_of_that_frozen_cluster_to_the_slab_eV": 2.94, "distance_to_its_periodic_image_ang": 9.5, "atoms_from_its_middle_ang": ["W 0.85 -0.71 -0.75", "W 0.25 1.31 0.27", "W -1.10 -0.60 0.48"], "nearest_slab_atoms_ang": ["N 0.04 -0.15 -2.77", "H -0.64 0.35 -2.17", "N -3.18 -1.71 -0.43", "N 1.40 3.58 -0.43", "N 2.20 -2.02 -2.69", "H -2.92 -2.62 -0.04", "H 2.99 1.01 -0.09", "H -0.88 -3.39 0.09", "H 2.68 -2.53 -1.95", "H 2.28 3.41 0.03", "H -4.06 -1.39 -0.02", "H 0.88 4.35 -0.01", "H -2.12 1.61 -1.74", "N 2.73 0.74 -2.91", "Si 1.10 1.10 -3.39"]}, "heaped": {"shape": "planar", "raised_atoms": 1, "distances_between_neighbours_ang": [2.25, 2.25, 2.45], "each_atom's_nearest_in_the_slab_ang": ["N 2.23, N 2.38, H 2.47, H 2.50", "H 2.87", "N 2.38"], "heights_over_the_clean_slab's_highest_atom_but_H_ang": [-0.28, 1.48, 0.71], "largest_move_of_a_slab_atom_but_H_ang": 0.84, "bader_charge_e": 0.09, "atoms'_Hirshfeld_moments_muB": [0.3, 0.2, -0.4], "moment_of_the_cell_muB": 0.0, "highest_filled_and_lowest_empty_level_on_the_mesh_from_the_vacuum_eV": [-3.12, -2.22], "binding_within_the_cluster_lifted_off_and_frozen_eV": 7.98, "binding_of_that_frozen_cluster_to_the_slab_eV": 3.55, "distance_to_its_periodic_image_ang": 9.5, "atoms_from_its_middle_ang": ["W -0.70 -0.75 -0.92", "W 0.69 -0.63 0.84", "W 0.01 1.38 0.07"], "nearest_slab_atoms_ang": ["N 0.37 -0.70 -2.88", "N 1.57 3.03 -0.61", "N -2.72 -1.98 -0.66", "H 1.09 -1.36 -2.51", "H -1.93 1.20 -1.89", "H 1.18 3.88 -0.18", "H 2.42 2.75 -0.13", "H -2.43 -2.81 -0.15", "H 3.01 0.62 -0.29", "N -1.48 -2.75 -2.89", "H -3.51 -1.55 -0.19", "N -1.83 1.23 -2.92", "H -0.63 -3.76 -0.09", "Si -0.59 -1.72 -3.95", "Si -3.08 -2.32 -2.35", "H -1.13 4.37 -0.24"]}, "reacted": {"shape": "planar", "distances_between_neighbours_ang": [2.32, 2.35, 2.37], "each_atom's_nearest_in_the_slab_ang": ["N 2.16", "N 2.01", "N 2.28, Si 2.43, H 2.58"], "heights_over_the_clean_slab's_highest_atom_but_H_ang": [1.28, 2.05, 0.71], "slab_bonds_parted": {"N–Si": 1}, "largest_move_of_a_slab_atom_but_H_ang": 3.15, "bader_charge_e": 0.71, "atoms'_Hirshfeld_moments_muB": [0.9, 0.8, 0.1], "moment_of_the_cell_muB": 2.0, "highest_filled_and_lowest_empty_level_on_the_mesh_from_the_vacuum_eV": [-3.53, -2.64], "distance_to_its_periodic_image_ang": 9.6, "atoms_from_its_middle_ang": ["W 0.26 -1.34 -0.07", "W 0.81 0.81 0.70", "W -1.07 0.53 -0.63"], "nearest_slab_atoms_ang": ["N 2.54 1.34 -0.18", "N 2.02 -1.41 -1.31", "N -2.39 2.25 -1.34", "Si -0.17 0.57 -2.90", "H 2.50 -0.55 -0.98", "H -1.83 2.98 -0.89", "H 3.38 1.49 0.36", "H 2.63 -2.21 -1.05", "H 2.61 1.83 -1.06", "H -3.35 2.44 -1.03", "N -1.21 -0.60 -3.78", "N -0.72 2.13 -3.58", "Si -2.33 2.46 -3.12"]}}, "lone_adatom": {"binding_against_the_free_atom_eV": {"r²SCAN+rVV10": 1.06, "PBEsol": 1.08, "rev-vdW-DF2": 1.22}, "in_r²SCAN+rVV10": {"each_atom's_nearest_in_the_slab_ang": ["N 2.36, N 2.37, H 2.66, H 2.67"], "heights_over_the_clean_slab's_highest_atom_but_H_ang": [-0.38], "largest_move_of_a_slab_atom_but_H_ang": 0.37, "bader_charge_e": 0.02, "atoms'_Hirshfeld_moments_muB": [5.1], "moment_of_the_cell_muB": 6.0, "highest_filled_and_lowest_empty_level_on_the_mesh_from_the_vacuum_eV": [-2.84, -1.8]}}, "free_atom's_unpaired_electrons": {"r²SCAN+rVV10": 6.0, "PBEsol": 6.0, "rev-vdW-DF2": 6.0, "HSE06+D3(BJ)": 6.0}, "bulk_metal_cohesive_energy_eV": {"r²SCAN+rVV10": 8.35, "PBEsol": 9.14, "rev-vdW-DF2": 8.73}, "clean_slab_in_r²SCAN+rVV10": {"band_edges_from_the_vacuum_on_a_2x2_mesh_through_Gamma_eV": [-4.8, -0.71]}, "other_runs": "Those of the lone adatom, the clean slab and the other references are in this pair's record of two atoms, and each smaller cluster's in its own.", "notes_on_the_results": {"doubts": ["Under the lone adatom, a slab atom over 4.5 Å away moved by 1.4 Å, so its energy may include a change of the surface itself.", "Under the flat cluster of 2, a slab atom over 4.5 Å away moved by 1.4 Å, so its energy may include a change of the surface itself.", "Under the heaped cluster of 2, a slab atom over 4.5 Å away moved by 1.3 Å, so its energy may include a change of the surface itself.", "Under the heaped cluster, a slab atom over 4.5 Å away moved by 1.1 Å, so its energy may include a change of the surface itself.", "With 1 and 3 W a reacted structure lies lower in r²SCAN+rVV10, so the intact ones that the energies use are only metastable."]}, "run_times": ["relaxations with a learned potential, and not DFT, 4 runs (123 atoms): 1 to 21 s each on one shared H100.", "search for a cluster's structures on the learned potential PET-MAD-S v1.6.0 (123 atoms): 1,480 s on 8 vCPUs (AMD EPYC).", "search for a cluster's structures on the learned potential PET-OMat-S v1.0.0 (123 atoms): 664 s on 8 vCPUs (Intel Xeon).", "r²SCAN+rVV10 points of a first look at a cluster, in the DFT code, 6 runs (123 atoms): 224 to 886 s each on 8 vCPUs (AMD EPYC, AMD EPYC 9755, Intel Xeon).", "r²SCAN+rVV10 points of a first look at a cluster (first steps chosen on PET-MAD-S v1.6.0, corrected to them), in the DFT code, 7 runs (123 atoms): 281 to 785 s each on 8 vCPUs (AMD EPYC, Intel Xeon).", "r²SCAN+rVV10 points of a first look at a cluster (first steps chosen on PET-OMat-S v1.0.0, corrected to them), in the DFT code, 6 runs (123 atoms): 365 to 624 s each on 8 vCPUs (AMD EPYC 9755, Intel Xeon).", "r²SCAN+rVV10 points that relax a cluster (first steps chosen on PET-OMat-S v1.0.0, corrected to them), in the DFT code, 4 runs (123 atoms): 327 to 550 s each on 8 vCPUs (AMD EPYC, Intel Xeon).", "r²SCAN+rVV10 points that relax a cluster (first steps chosen on PET-MAD-S v1.6.0, corrected to them), in the DFT code, 4 runs (123 atoms): 203 to 427 s each on 8 vCPUs (AMD EPYC).", "r²SCAN+rVV10 points that relax a cluster, in the DFT code (123 atoms): 628 s on 8 vCPUs (Intel Xeon).", "r²SCAN+rVV10 points that relax a cluster, with the search for lower states (first steps chosen on PET-MAD-S v1.6.0, corrected to them), in the DFT code, 2 runs (123 atoms): 399 to 1,418 s each on 16 vCPUs (AMD EPYC, Intel Xeon).", "r²SCAN+rVV10 points that relax a cluster, with the search for lower states (first steps chosen on PET-OMat-S v1.0.0, corrected to them), in the DFT code (123 atoms): 653 s on 16 vCPUs (Intel Xeon 6975P-C).", "r²SCAN+rVV10 points that relax a cluster, with the search for lower states, in the DFT code (123 atoms): 640 s on 16 vCPUs (Intel Xeon).", "PBEsol points that relax a cluster, with the search for lower states (first steps chosen on PET-MAD-S v1.6.0, corrected to them), in the DFT code (123 atoms): 662 s on 16 vCPUs (Intel Xeon).", "rev-vdW-DF2 points that relax a cluster, with the search for lower states (first steps chosen on PET-MAD-S v1.6.0, corrected to them), in the DFT code (123 atoms): 746 s on 16 vCPUs (AMD EPYC 9755).", "r²SCAN+rVV10 single points of a cluster lifted off its slab, with the search for lower states, in the DFT code, 2 runs (3 atoms): 221 to 256 s each on 8 vCPUs (AMD EPYC, Intel Xeon).", "PBEsol points that relax a cluster, with the search for lower states, in the DFT code (123 atoms): 739 s on 16 vCPUs (AMD EPYC 9755).", "rev-vdW-DF2 points that relax a cluster, with the search for lower states, in the DFT code (123 atoms): 563 s on 16 vCPUs (AMD EPYC)."]}